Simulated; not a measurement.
{"material": "Ibam SiS₂(100) on Cmcm MgTi₂O₅(001)", "family": "junctions of semiconductors and insulators", "design": {"substrate": "MgTi2O5", "film": "SiS2", "fit": 1}, "method": "One abrupt interface between two stoichiometric slabs in vacuum, at 0 K, with the film strained to the substrate. Indices are on the axes of each space group's standard setting. Each crystal was relaxed beforehand in r²SCAN+rVV10 in VASP. The learned potential PET-MAD ranked its faces and endings, and with D3 chose the arrangement, and but for magnetic metals and some other magnets set the film's thinning and inner displacements and each slab's far face, which DFT holds as they are. r²SCAN+rVV10 in our DFT code (PAW, 480 eV, dipole correction) relaxed up to 6 Å on each side of the interface, and the same atoms of each slab alone, for up to three pairs of endings. The values are those of the pair with the highest work of separation less the cost of its two cuts, which is the potential's less what the bare slabs gain in DFT. Band edges are those of the unstrained bulk crystals in HSE06, plus any spin–orbit shift from r²SCAN in VASP, lined up by the atoms' potentials in each slab's middle, and followed to the interface along any field there.", "check_against_measurements": {"summary": "The valence offsets were compared with published measurements on 103 pairs, whatever face was measured, and the conduction offsets on 40, many of them derived from measured gaps. They were 0.91 and 0.93 eV off (root mean square). Half of the valence offsets were within 0.38 eV, but 19 missed by over 1 eV, and the worst by 3.9 eV. Sorted afterwards, those with a face that is said to be made neutral by a partly filled plane, or with a warning of a field, did no better than predicting no change, and those with a gap of over 6 eV were about 1.2 eV off. The work and the dipole are unchecked. About a fifth of the library was added after this comparison: most of its magnets, ordered alloys and semimetals, every crystal of over 24 atoms, and those with Pr, Nd or a noble gas.", "properties": {"valence offset": {"bar": "missed, with a mean error in a change of 0.92 eV, against a bar of 0.35 and 1.76 for predicting no change", "least_change_taken_as_resolved": "0.95 eV"}, "conduction offset": {"bar": "missed, with a mean error in a change of 0.70 eV, against a bar of 0.35 and 1.42 for predicting no change", "least_change_taken_as_resolved": "0.95 eV"}}}, "known_limit": "Our DFT code often warns that a k-mesh, which is shifted off Γ, lacks the crystal's symmetry. For 107 bulk crystals with that warning, the HSE06 gaps were within 0.1 eV of VASP's. Its effect on the slabs is untested.", "warnings": ["Nothing tests how far the two crystals would react in time, or whether this interface could be grown. Other faces, endings or oxygen contents can give very different values."], "substrate": {"formula": "MgTi2O5", "space_group": "Cmcm", "lattice_lengths_A": [3.732, 9.705, 9.969], "face": "(001)", "cells_in_the_ending": 1, "outer_planes_before_relaxing": "MgO, O at 1.4 Å, TiO at 1.8 Å", "on_the_relaxed_bare_face": "each element's outermost atom lies at a depth of 0.0 Å for O, 0.1 Å for Mg and 1.7 Å for Ti", "hse06_gap_eV": 4.45, "r2scan_rvv10_gap_without_spin_orbit_coupling_eV": 3.23, "spin_orbit_coupling_included": false, "bare_ionisation_energy_eV": 6.24, "bare_electron_affinity_eV": 1.79}, "film": {"formula": "SiS2", "space_group": "Ibam", "lattice_lengths_A": [5.58, 9.494, 5.525], "face": "(100)", "cells_in_the_ending": 1, "outer_planes_before_relaxing": "S₂, Si₂ at 1.2 Å, S₂ at 2.3 Å, S₂ at 2.8 Å", "on_the_relaxed_bare_face": "each element's outermost atom lies at a depth of 0.0 Å for S and 1.2 Å for Si", "note": "The lattice lengths are the unstrained crystal's, and the bare levels the strained film's.", "hse06_gap_eV": 3.88, "r2scan_rvv10_gap_without_spin_orbit_coupling_eV": 3.13, "spin_orbit_coupling_included": false, "bare_ionisation_energy_eV": 6.9, "bare_electron_affinity_eV": 3.02}, "fit": "2 cells of SiS₂(100) on 6 of MgTi₂O₅(001), with [010] along [010], in 108.6 Å² and 276 atoms; the film is strained by +2.2% and +1.3% in the plane and −1.8% along its normal", "values": {"valence_offset_eV": -0.93, "conduction_offset_eV": -1.5, "work_of_separation_J_per_m2": 0.18, "shortest_distance_across_A": 2.8, "interface_dipole_eV": -0.27, "alignment": "staggered (type II), with the lower conduction edge in SiS₂ and the higher valence edge in MgTi₂O₅"}, "standard_errors": {"work_of_separation_J_per_m2": 0.01, "valence_offset_eV": 0.91, "conduction_offset_eV": 0.91, "interface_dipole_eV": 0.01}, "definitions": {"valence_offset_eV": "The film's valence edge less the substrate's.", "conduction_offset_eV": "The film's conduction edge less the substrate's.", "work_of_separation_J_per_m2": "The energy to part the interface into two relaxed slabs, with the film still strained.", "shortest_distance_across_A": "The shortest distance between an atom of the substrate and one of the film.", "interface_dipole_eV": "How far joining raises the film's levels against the substrate's, from where a common vacuum level puts them.", "standard_errors": "Rough allowances for tied endings, a field in a slab, charge in r²SCAN's bands or a semimetal's gap on the k-mesh. They aren't statistical, and leave out the method's own error."}, "search": ["the learned potential PET-MAD, with D3's dispersion, relaxed 32 placings of 2 pairs of endings, and has a work of separation of 0.25 J/m² for this one", "MgTi₂O₅ ends, before relaxing and in one cell of its face, in MgO, O at 1.4 Å, TiO at 1.8 Å", "SiS₂ ends, before relaxing and in one cell of its face, in S₂, Si₂ at 1.2 Å, S₂ at 2.3 Å, S₂ at 2.8 Å"], "other_endings": ["in the same DFT with MgTi₂O₅ ending in O, TiO at 0.5 Å, TiO at 1.8 Å, O at 2.3 Å, which ranks 0.01 J/m² behind: valence offset +0.89 eV, conduction offset +0.31 eV, dipole −0.30 eV and work of separation 0.17 J/m², with a bare ionisation energy of 8.08 eV for MgTi₂O₅ and S–O nearest across (its joined cell's furthest atom, of S, moved 0.67 Å)", "another pair of endings ties with the first, in this ranking or in the potential's alone, so its values could have come first"], "bonding": "shortest distance across 2.80 Å (S–Mg, the film's atom first); contacts within 1.17 times their covalent radii and 0.7 Å of both atoms' shortest: S–Mg 1.8 per nm² at 2.80–2.81 Å", "structure": {"cell_A": [[0.0, 9.705, 0.0], [-11.195, 0.0, 0.0], [0.0, 0.0, 53.76]], "symbols": "O Ti O O Ti O Mg O O Ti O O Ti O Mg O O Ti O O Ti O Mg O O Ti O O Ti O Mg O O Ti O O Ti O Mg O O Ti O O Ti O Mg O O Ti O O Ti O Mg O O Ti O O Ti O Mg O O Ti O O Ti O Mg O O Ti O O Ti O Mg O O Ti O O Ti O Mg O O Ti O O Ti O Mg O O Ti O O Ti O Mg O O Ti O O Ti O Mg O O Ti O O Ti O Mg O O Ti O O Ti O Mg O O Ti O O Ti O Mg O O Ti O O Ti O Mg O O Ti O O Ti O Mg O O Ti O O Ti O Mg O O Ti O O Ti O Mg O O Ti O O Ti O Mg O O Ti O O Ti O Mg O O Ti O O Ti O Mg O S S Si Si S S S S Si Si S S S S Si Si S S S S Si Si S S S S Si Si S S S S Si Si S S S S Si Si S S S S Si Si S S S S Si Si S S S S Si Si S S S S Si Si S S S S Si Si S S S S Si Si S S S S Si Si S S", "substrate_atoms": 192, "positions_from_the_learned_potential_A": [[-7.46, 9.28, 6.97], [-5.6, 6.07, 7.62], [-7.46, 6.62, 7.45], [-5.6, 7.88, 8.71], [-7.46, 8.33, 8.63], [-5.6, 5.28, 9.26], [-5.6, 6.78, 10.62], [-7.46, 7.6, 10.57], [-5.6, 5.31, 11.94], [-7.46, 8.41, 12.41], [-5.6, 7.9, 12.45], [-7.46, 6.66, 13.7], [-5.6, 6.15, 13.74], [-7.46, 9.25, 14.21], [-7.46, 7.8, 15.57], [-5.6, 6.97, 15.57], [-7.46, 9.25, 16.93], [-5.6, 6.15, 17.39], [-7.46, 6.66, 17.44], [-5.6, 7.9, 18.68], [-7.46, 8.41, 18.72], [-5.6, 5.31, 19.19], [-5.6, 6.74, 20.58], [-7.46, 7.59, 20.54], [-5.61, 5.28, 21.93], [-7.46, 8.44, 22.38], [-5.6, 7.91, 22.43], [-7.46, 6.62, 23.64], [-5.6, 6.15, 23.78], [-7.46, 9.25, 24.25], [-7.46, 7.67, 25.37], [-5.58, 7.07, 25.46], [-5.6, 4.43, 6.97], [-3.73, 1.22, 7.62], [-5.6, 1.77, 7.45], [-3.73, 3.03, 8.71], [-5.6, 3.48, 8.63], [-3.73, 0.43, 9.26], [-3.73, 1.93, 10.62], [-5.6, 2.74, 10.57], [-3.73, 0.46, 11.94], [-5.6, 3.56, 12.41], [-3.73, 3.04, 12.45], [-5.6, 1.81, 13.7], [-3.73, 1.29, 13.74], [-5.6, 4.4, 14.21], [-5.6, 2.95, 15.57], [-3.73, 2.12, 15.57], [-5.6, 4.4, 16.93], [-3.73, 1.29, 17.39], [-5.6, 1.81, 17.44], [-3.73, 3.04, 18.68], [-5.6, 3.56, 18.72], [-3.73, 0.46, 19.19], [-3.74, 1.9, 20.57], [-5.6, 2.74, 20.55], [-3.74, 0.43, 21.9], [-5.6, 3.57, 22.38], [-3.73, 3.06, 22.41], [-5.6, 1.78, 23.63], [-3.72, 1.31, 23.75], [-5.58, 4.39, 24.26], [-5.58, 2.82, 25.4], [-3.7, 2.18, 25.42], [-3.73, 9.28, 6.97], [-1.87, 6.07, 7.62], [-3.73, 6.62, 7.45], [-1.87, 7.88, 8.71], [-3.73, 8.33, 8.63], [-1.87, 5.28, 9.26], [-1.87, 6.78, 10.62], [-3.73, 7.6, 10.57], [-1.87, 5.31, 11.94], [-3.73, 8.41, 12.41], [-1.87, 7.9, 12.45], [-3.73, 6.66, 13.7], [-1.87, 6.15, 13.74], [-3.73, 9.25, 14.21], [-3.73, 7.8, 15.57], [-1.87, 6.97, 15.57], [-3.73, 9.25, 16.93], [-1.87, 6.15, 17.39], [-3.73, 6.66, 17.44], [-1.87, 7.9, 18.68], [-3.73, 8.41, 18.72], [-1.87, 5.31, 19.19], [-1.87, 6.76, 20.56], [-3.74, 7.58, 20.54], [-1.87, 5.29, 21.9], [-3.74, 8.43, 22.35], [-1.87, 7.91, 22.41], [-3.74, 6.62, 23.6], [-1.86, 6.17, 23.73], [-3.72, 9.25, 24.22], [-3.73, 7.68, 25.33], [-1.86, 7.08, 25.42], [-1.87, 4.43, 6.97], [-0.0, 1.22, 7.62], [-1.87, 1.77, 7.45], [-0.0, 3.03, 8.71], [-1.87, 3.48, 8.63], [-0.0, 0.43, 9.26], [-0.0, 1.93, 10.62], [-1.87, 2.74, 10.57], [-0.0, 0.46, 11.94], [-1.87, 3.56, 12.41], [-0.0, 3.04, 12.45], [-1.87, 1.81, 13.7], [-11.19, 1.29, 13.74], [-1.87, 4.4, 14.21], [-1.87, 2.95, 15.57], [-11.19, 2.12, 15.57], [-1.87, 4.4, 16.93], [-11.19, 1.29, 17.39], [-1.87, 1.81, 17.44], [-0.0, 3.04, 18.68], [-1.87, 3.56, 18.72], [-0.0, 0.46, 19.19], [-11.19, 1.9, 20.57], [-1.86, 2.73, 20.53], [-11.19, 0.43, 21.9], [-1.87, 3.58, 22.35], [-11.19, 3.06, 22.41], [-1.86, 1.79, 23.57], [-0.0, 1.31, 23.75], [-1.86, 4.42, 24.2], [-1.86, 2.87, 25.36], [-0.03, 2.18, 25.42], [-0.0, 9.28, 6.97], [-9.33, 6.07, 7.62], [-11.19, 6.62, 7.45], [-9.33, 7.88, 8.71], [-0.0, 8.33, 8.63], [-9.33, 5.28, 9.26], [-9.33, 6.78, 10.62], [-11.19, 7.6, 10.57], [-9.33, 5.31, 11.94], [-0.0, 8.41, 12.41], [-9.33, 7.9, 12.45], [-0.0, 6.66, 13.7], [-9.33, 6.15, 13.74], [0.0, 9.25, 14.21], [0.0, 7.8, 15.57], [-9.33, 6.97, 15.57], [0.0, 9.25, 16.93], [-9.33, 6.15, 17.39], [-0.0, 6.66, 17.44], [-9.33, 7.9, 18.68], [-0.0, 8.41, 18.72], [-9.33, 5.31, 19.19], [-9.32, 6.74, 20.58], [-11.19, 7.58, 20.54], [-9.32, 5.28, 21.94], [-11.19, 8.43, 22.35], [-9.32, 7.91, 22.43], [-11.19, 6.62, 23.6], [-9.33, 6.14, 23.78], [-0.0, 9.25, 24.21], [-0.0, 7.68, 25.33], [-9.34, 7.07, 25.47], [-9.33, 4.43, 6.97], [-7.46, 1.22, 7.62], [-9.33, 1.77, 7.45], [-7.46, 3.03, 8.71], [-9.33, 3.48, 8.63], [-7.46, 0.43, 9.26], [-7.46, 1.93, 10.62], [-9.33, 2.74, 10.57], [-7.46, 0.46, 11.94], [-9.33, 3.56, 12.41], [-7.46, 3.04, 12.45], [-9.33, 1.81, 13.7], [-7.46, 1.29, 13.74], [-9.33, 4.4, 14.21], [-9.33, 2.95, 15.57], [-7.46, 2.12, 15.57], [-9.33, 4.4, 16.93], [-7.46, 1.29, 17.39], [-9.33, 1.81, 17.44], [-7.46, 3.04, 18.68], [-9.33, 3.56, 18.72], [-7.46, 0.46, 19.19], [-7.46, 1.89, 20.58], [-9.32, 2.74, 20.55], [-7.46, 0.44, 21.93], [-9.33, 3.57, 22.38], [-7.46, 3.05, 22.44], [-9.33, 1.78, 23.63], [-7.46, 1.31, 23.8], [-9.34, 4.39, 24.26], [-9.35, 2.82, 25.41], [-7.46, 2.2, 25.47], [-7.56, 3.03, 46.79], [-4.76, 5.29, 46.78], [-6.16, 4.16, 45.63], [-8.96, 4.16, 45.63], [-7.56, 5.31, 44.5], [-4.76, 3.0, 44.5], [-4.77, 7.9, 43.99], [-7.57, 0.43, 43.98], [-8.97, 9.02, 42.82], [-6.17, 9.01, 42.82], [-4.77, 0.44, 41.67], [-7.57, 7.88, 41.67], [-7.58, 3.03, 41.22], [-4.78, 5.3, 41.22], [-6.18, 4.17, 40.07], [-8.99, 4.16, 40.07], [-7.58, 5.3, 38.92], [-4.79, 3.03, 38.92], [-4.79, 7.89, 38.48], [-7.58, 0.45, 38.48], [-8.98, 9.02, 37.33], [-6.19, 9.02, 37.33], [-4.79, 0.44, 36.18], [-7.59, 7.88, 36.18], [-7.58, 3.03, 35.74], [-4.78, 5.3, 35.74], [-6.18, 4.17, 34.59], [-8.99, 4.16, 34.59], [-7.58, 5.3, 33.44], [-4.79, 3.03, 33.44], [-4.72, 7.77, 32.94], [-7.51, 0.37, 32.95], [-8.91, 8.93, 31.81], [-6.11, 8.94, 31.81], [-4.7, 0.35, 30.65], [-7.51, 7.83, 30.62], [-7.46, 3.38, 30.45], [-4.49, 5.44, 29.91], [-6.08, 4.27, 29.1], [-8.84, 4.27, 29.1], [-7.46, 5.26, 27.8], [-10.05, 2.82, 28.08], [-1.96, 3.03, 46.79], [-10.36, 5.29, 46.78], [-0.56, 4.16, 45.63], [-3.36, 4.16, 45.63], [-1.96, 5.31, 44.5], [-10.36, 3.0, 44.5], [-10.37, 7.9, 43.99], [-1.97, 0.43, 43.98], [-3.37, 9.02, 42.82], [-0.57, 9.01, 42.82], [-10.37, 0.44, 41.67], [-1.97, 7.88, 41.67], [-1.99, 3.03, 41.22], [-10.38, 5.3, 41.22], [-0.59, 4.17, 40.07], [-3.39, 4.16, 40.07], [-1.99, 5.3, 38.92], [-10.38, 3.03, 38.92], [-10.38, 7.89, 38.48], [-1.99, 0.45, 38.48], [-3.38, 9.02, 37.33], [-0.59, 9.02, 37.33], [-10.38, 0.44, 36.18], [-1.99, 7.88, 36.18], [-1.99, 3.03, 35.74], [-10.38, 5.3, 35.74], [-0.59, 4.17, 34.59], [-3.39, 4.16, 34.59], [-1.99, 5.3, 33.44], [-10.38, 3.03, 33.44], [-10.3, 7.78, 32.95], [-1.92, 0.34, 32.97], [-3.31, 8.92, 31.81], [-0.51, 8.92, 31.82], [-10.32, 0.35, 30.65], [-1.91, 7.82, 30.62], [-1.87, 2.96, 30.18], [-10.43, 5.43, 29.93], [-0.46, 3.98, 28.93], [-3.27, 3.98, 28.92], [-1.86, 4.76, 27.49], [-4.87, 2.82, 28.08]], "relaxed_positions_A": [[-7.46, 9.28, 6.97], [-5.6, 6.07, 7.62], [-7.46, 6.62, 7.45], [-5.6, 7.88, 8.71], [-7.46, 8.33, 8.63], [-5.6, 5.28, 9.26], [-5.6, 6.78, 10.62], [-7.46, 7.6, 10.57], [-5.6, 5.31, 11.94], [-7.46, 8.41, 12.41], [-5.6, 7.9, 12.45], [-7.46, 6.66, 13.7], [-5.6, 6.15, 13.74], [-7.46, 9.25, 14.21], [-7.46, 7.8, 15.57], [-5.6, 6.97, 15.57], [-7.46, 9.25, 16.93], [-5.6, 6.15, 17.39], [-7.46, 6.66, 17.44], [-5.6, 7.9, 18.68], [-7.46, 8.41, 18.72], [-5.6, 5.31, 19.19], [-5.6, 6.75, 20.57], [-7.46, 7.6, 20.55], [-5.61, 5.29, 21.93], [-7.46, 8.43, 22.37], [-5.6, 7.91, 22.43], [-7.46, 6.62, 23.63], [-5.6, 6.15, 23.77], [-7.46, 9.26, 24.25], [-7.46, 7.67, 25.36], [-5.59, 7.06, 25.47], [-5.6, 4.43, 6.97], [-3.73, 1.22, 7.62], [-5.6, 1.77, 7.45], [-3.73, 3.03, 8.71], [-5.6, 3.48, 8.63], [-3.73, 0.43, 9.26], [-3.73, 1.93, 10.62], [-5.6, 2.74, 10.57], [-3.73, 0.46, 11.94], [-5.6, 3.56, 12.41], [-3.73, 3.04, 12.45], [-5.6, 1.81, 13.7], [-3.73, 1.29, 13.74], [-5.6, 4.4, 14.21], [-5.6, 2.95, 15.57], [-3.73, 2.12, 15.57], [-5.6, 4.4, 16.93], [-3.73, 1.29, 17.39], [-5.6, 1.81, 17.44], [-3.73, 3.04, 18.68], [-5.6, 3.56, 18.72], [-3.73, 0.46, 19.19], [-3.73, 1.9, 20.56], [-5.6, 2.75, 20.55], [-3.74, 0.44, 21.9], [-5.6, 3.57, 22.37], [-3.73, 3.06, 22.42], [-5.6, 1.78, 23.62], [-3.73, 1.3, 23.74], [-5.59, 4.4, 24.26], [-5.58, 2.82, 25.37], [-3.7, 2.19, 25.42], [-3.73, 9.28, 6.97], [-1.87, 6.07, 7.62], [-3.73, 6.62, 7.45], [-1.87, 7.88, 8.71], [-3.73, 8.33, 8.63], [-1.87, 5.28, 9.26], [-1.87, 6.78, 10.62], [-3.73, 7.6, 10.57], [-1.87, 5.31, 11.94], [-3.73, 8.41, 12.41], [-1.87, 7.9, 12.45], [-3.73, 6.66, 13.7], [-1.87, 6.15, 13.74], [-3.73, 9.25, 14.21], [-3.73, 7.8, 15.57], [-1.87, 6.97, 15.57], [-3.73, 9.25, 16.93], [-1.87, 6.15, 17.39], [-3.73, 6.66, 17.44], [-1.87, 7.9, 18.68], [-3.73, 8.41, 18.72], [-1.87, 5.31, 19.19], [-1.87, 6.76, 20.56], [-3.74, 7.59, 20.55], [-1.87, 5.3, 21.91], [-3.74, 8.42, 22.35], [-1.87, 7.91, 22.42], [-3.74, 6.62, 23.61], [-1.87, 6.16, 23.73], [-3.73, 9.26, 24.23], [-3.73, 7.69, 25.33], [-1.87, 7.08, 25.44], [-1.87, 4.43, 6.97], [-0.0, 1.22, 7.62], [-1.87, 1.77, 7.45], [-0.0, 3.03, 8.71], [-1.87, 3.48, 8.63], [-0.0, 0.43, 9.26], [-0.0, 1.93, 10.62], [-1.87, 2.74, 10.57], [0.0, 0.46, 11.94], [-1.87, 3.56, 12.41], [0.0, 3.04, 12.45], [-1.87, 1.81, 13.7], [-11.19, 1.29, 13.74], [-1.87, 4.4, 14.21], [-1.87, 2.95, 15.57], [-11.19, 2.12, 15.57], [-1.87, 4.4, 16.93], [-11.19, 1.29, 17.39], [-1.87, 1.81, 17.44], [0.0, 3.04, 18.68], [-1.87, 3.56, 18.72], [0.0, 0.46, 19.19], [-11.19, 1.9, 20.56], [-1.87, 2.74, 20.55], [-11.19, 0.44, 21.9], [-1.87, 3.57, 22.35], [-11.19, 3.06, 22.42], [-1.87, 1.78, 23.57], [-0.0, 1.3, 23.74], [-1.87, 4.42, 24.22], [-1.87, 2.85, 25.33], [-0.03, 2.19, 25.42], [-0.0, 9.28, 6.97], [-9.33, 6.07, 7.62], [-11.19, 6.62, 7.45], [-9.33, 7.88, 8.71], [-0.0, 8.33, 8.63], [-9.33, 5.28, 9.26], [-9.33, 6.78, 10.62], [-11.19, 7.6, 10.57], [-9.33, 5.31, 11.94], [0.0, 8.41, 12.41], [-9.33, 7.9, 12.45], [0.0, 6.66, 13.7], [-9.33, 6.15, 13.74], [0.0, 9.25, 14.21], [0.0, 7.8, 15.57], [-9.33, 6.97, 15.57], [0.0, 9.25, 16.93], [-9.33, 6.15, 17.39], [0.0, 6.66, 17.44], [-9.33, 7.9, 18.68], [0.0, 8.41, 18.72], [-9.33, 5.31, 19.19], [-9.32, 6.75, 20.57], [-11.19, 7.59, 20.55], [-9.32, 5.29, 21.93], [-11.19, 8.42, 22.35], [-9.33, 7.91, 22.43], [-11.19, 6.62, 23.61], [-9.33, 6.15, 23.77], [-0.0, 9.26, 24.23], [0.0, 7.69, 25.33], [-9.34, 7.06, 25.47], [-9.33, 4.43, 6.97], [-7.46, 1.22, 7.62], [-9.33, 1.77, 7.45], [-7.46, 3.03, 8.71], [-9.33, 3.48, 8.63], [-7.46, 0.43, 9.26], [-7.46, 1.93, 10.62], [-9.33, 2.74, 10.57], [-7.46, 0.46, 11.94], [-9.33, 3.56, 12.41], [-7.46, 3.04, 12.45], [-9.33, 1.81, 13.7], [-7.46, 1.29, 13.74], [-9.33, 4.4, 14.21], [-9.33, 2.95, 15.57], [-7.46, 2.12, 15.57], [-9.33, 4.4, 16.93], [-7.46, 1.29, 17.39], [-9.33, 1.81, 17.44], [-7.46, 3.04, 18.68], [-9.33, 3.56, 18.72], [-7.46, 0.46, 19.19], [-7.46, 1.9, 20.57], [-9.32, 2.75, 20.55], [-7.46, 0.44, 21.93], [-9.33, 3.57, 22.37], [-7.46, 3.06, 22.44], [-9.33, 1.78, 23.62], [-7.46, 1.31, 23.78], [-9.34, 4.4, 24.26], [-9.34, 2.82, 25.37], [-7.46, 2.2, 25.47], [-7.51, 3.03, 46.77], [-4.72, 5.29, 46.76], [-6.11, 4.16, 45.61], [-8.91, 4.16, 45.61], [-7.51, 5.31, 44.48], [-4.71, 3.0, 44.48], [-4.72, 7.9, 43.97], [-7.52, 0.43, 43.96], [-8.92, 9.02, 42.8], [-6.12, 9.01, 42.8], [-4.72, 0.44, 41.65], [-7.52, 7.88, 41.65], [-7.54, 3.03, 41.2], [-4.74, 5.3, 41.2], [-6.14, 4.17, 40.05], [-8.94, 4.16, 40.05], [-7.54, 5.3, 38.9], [-4.74, 3.03, 38.9], [-4.74, 7.89, 38.46], [-7.54, 0.45, 38.46], [-8.94, 9.02, 37.31], [-6.14, 9.02, 37.31], [-4.74, 0.44, 36.16], [-7.54, 7.88, 36.16], [-7.54, 3.03, 35.72], [-4.74, 5.3, 35.72], [-6.14, 4.17, 34.57], [-8.94, 4.16, 34.57], [-7.54, 5.3, 33.42], [-4.74, 3.03, 33.42], [-4.72, 7.78, 32.96], [-7.51, 0.36, 32.98], [-8.91, 8.93, 31.82], [-6.11, 8.93, 31.82], [-4.71, 0.36, 30.67], [-7.51, 7.83, 30.63], [-7.47, 3.35, 30.45], [-4.5, 5.43, 29.92], [-6.08, 4.25, 29.09], [-8.85, 4.25, 29.09], [-7.47, 5.26, 27.82], [-10.07, 2.81, 28.08], [-1.92, 3.03, 46.77], [-10.31, 5.29, 46.76], [-0.52, 4.16, 45.61], [-3.32, 4.16, 45.61], [-1.92, 5.31, 44.48], [-10.31, 3.0, 44.48], [-10.32, 7.9, 43.97], [-1.93, 0.43, 43.96], [-3.33, 9.02, 42.8], [-0.53, 9.01, 42.8], [-10.32, 0.44, 41.65], [-1.93, 7.88, 41.65], [-1.94, 3.03, 41.2], [-10.34, 5.3, 41.2], [-0.54, 4.17, 40.05], [-3.34, 4.16, 40.05], [-1.94, 5.3, 38.9], [-10.34, 3.03, 38.9], [-10.34, 7.89, 38.46], [-1.94, 0.45, 38.46], [-3.34, 9.02, 37.31], [-0.54, 9.02, 37.31], [-10.34, 0.44, 36.16], [-1.94, 7.88, 36.16], [-1.94, 3.03, 35.72], [-10.34, 5.3, 35.72], [-0.54, 4.17, 34.57], [-3.34, 4.16, 34.57], [-1.94, 5.3, 33.42], [-10.34, 3.03, 33.42], [-10.3, 7.78, 32.97], [-1.92, 0.34, 32.98], [-3.31, 8.92, 31.82], [-0.51, 8.92, 31.82], [-10.31, 0.36, 30.67], [-1.91, 7.82, 30.63], [-1.87, 2.97, 30.16], [-10.43, 5.43, 29.93], [-0.46, 3.99, 28.9], [-3.27, 3.99, 28.9], [-1.87, 4.8, 27.49], [-4.86, 2.81, 28.08]], "largest_force_eV_per_A": 0.071}, "run_times": ["structure search with the learned potential PET-MAD and D3 (276 atoms): 679 s on 16 vCPUs (AMD EPYC).", "r²SCAN+rVV10 potentials and edges of a bulk crystal in our DFT code, 2 runs (6 to 16 atoms): 4 to 15 s each on 16 vCPUs (AMD EPYC, Intel Xeon).", "HSE06 band edges of a bulk crystal in our DFT code, 2 runs (6 to 16 atoms): 7 to 21 s each on 16 vCPUs (AMD EPYC, Intel Xeon).", "r²SCAN+rVV10 relaxation of a slab in our DFT code, 5 runs (84 to 276 atoms): 63 to 850 s each on 16 vCPUs (Intel Xeon).", "r²SCAN+rVV10 single point of a slab in our DFT code, 5 runs (84 to 276 atoms): 84 to 325 s each on 16 vCPUs (Intel Xeon)."]}